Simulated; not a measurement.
{"material": "Pm-3m LiTl(100) on P6₃mc ZnO(11-20)", "family": "metals on semiconductors and insulators", "design": {"substrate": "ZnO", "film": "LiTl", "fit": 1}, "method": "One abrupt interface between two stoichiometric slabs in vacuum, at 0 K, with the film strained to the substrate. Indices are on the axes of each space group's standard setting. Each crystal was relaxed beforehand in r²SCAN+rVV10 in VASP. The learned potential PET-MAD ranked its faces and endings, and with D3 chose the arrangement, and but for magnetic metals and some other magnets set the film's thinning and inner displacements and each slab's far face, which DFT holds as they are. r²SCAN+rVV10 in our DFT code (PAW, 480 eV, dipole correction) relaxed up to 6 Å on each side of the interface, and the same atoms of each slab alone, for up to three pairs of endings. The values are those of the pair with the highest work of separation less the cost of its two cuts, which is the potential's less what the bare slabs gain in DFT. Band edges are those of the unstrained bulk crystals in HSE06, plus any spin–orbit shift from r²SCAN in VASP, lined up by the atoms' potentials in each slab's middle, and followed to the interface along any field there.", "check_against_measurements": {"summary": "The barriers were compared with published measurements on 249 pairs, whatever face was measured and with a pair's two barriers related by its measured gap, and were 0.45 eV off for electrons and 0.53 for holes (root mean square), with the largest misses on wide gaps. Their differences between two substrates under one metal beat predicting none, though for electrons only narrowly without the gaps of over 5 eV, but those between two metals on one substrate didn't: they were 0.44 eV off against 0.38, though 70% of those measured at 0.2 eV or more had the right sign. The works were compared with those of 62 pairs, mostly from liquid drops on ceramics or glass and then raised by 28% (the median by which the solid metals' calculated surface energies exceed their liquids' measured surface tensions), and were 0.76 J/m² too high on average, most of all on nitrides, SiC and diamond, and their differences were worse than predicting none (1.04 against 0.54 J/m²). The dipole is unchecked. Where two metals' barriers were calculated to differ by 0.65 eV or more, the measured difference was typically a third of that, so a ranking of metals is the calculation's, and may not hold in real contacts. The 25 electron barriers that were calculated at 0.6 eV or less, with 1.5 eV or more for holes, were 0.5 eV too low on average. About a fifth of the library was added after this comparison: most of its magnets, ordered alloys and semimetals, every crystal of over 24 atoms, and those with Pr, Nd or a noble gas. Eleven electron barriers with those metals, seven of them Cr's, were then 0.77 eV off, or 0.43 without Cr on BN, which was 2.2 eV too low. Three more were stopped unfinished.", "properties": {"electron barrier": {"bar": "missed, with an error in a change of substrate of 0.63 eV, against a bar of 0.40 and 1.31 for predicting no change", "least_change_taken_as_resolved": "0.65 eV"}, "hole barrier": {"bar": "missed, with an error in a change of substrate of 0.80 eV, against a bar of 0.40 and 1.71 for predicting no change", "least_change_taken_as_resolved": "0.8 eV"}}, "failed": {"a barrier's change between two metals on one substrate": "an error of 0.44 eV, against a bar of 0.40 and 0.38 for predicting no change", "work of separation": "an error in a change of 1.04 J/m², against a bar of 0.45 and 0.54 for predicting no change"}}, "known_limit": "Against measurements of liquid metals on crystals with a gap, this method's works of separation did worse than predicting no change. They are those of ideal, clean faces, and can be many times the measured ones, above all on diamond, SiC and nitrides.", "warnings": ["Nothing tests how far the two crystals would react in time, or whether this interface could be grown. Other faces, endings or oxygen contents can give very different values."], "caution": "Some of these results are doubtful; see the notes after them.", "substrate": {"formula": "ZnO", "space_group": "P6_3mc", "lattice_lengths_A": [3.232, 3.232, 5.202], "face": "(11-20)", "cells_in_the_ending": 1, "outer_planes_before_relaxing": "Zn₂O₂, Zn₂O₂ at 1.6 Å", "on_the_relaxed_bare_face": "each element's outermost atom lies at a depth of 0.0 Å for O and 0.2 Å for Zn", "hse06_gap_eV": 2.52, "r2scan_rvv10_gap_without_spin_orbit_coupling_eV": 1.19, "spin_orbit_coupling_included": true, "bare_ionisation_energy_eV": 7.14, "bare_electron_affinity_eV": 4.62}, "film": {"formula": "LiTl", "space_group": "Pm-3m", "lattice_lengths_A": [3.43, 3.43, 3.43], "face": "(100)", "cells_in_the_ending": 1, "outer_planes_before_relaxing": "Li, Tl at 1.7 Å", "on_the_relaxed_bare_face": "each element's outermost atom lies at a depth of 0.0 Å for Li and 1.7 Å for Tl", "note": "The lattice lengths are the unstrained crystal's, and the bare levels the strained film's.", "bare_work_function_eV": 2.95}, "fit": "5 cells of LiTl(100) on 2 of ZnO(11-20), with [02-1] along [1-101], in 58.2 Å² and 152 atoms; the film is strained by +3.2% and −4.1% in the plane and +0.8% along its normal", "values": {"electron_barrier_eV": -0.17, "hole_barrier_eV": 2.69, "work_of_separation_J_per_m2": 1.48, "shortest_distance_across_A": 1.8, "interface_dipole_eV": -1.5}, "standard_errors": {"electron_barrier_eV": 0.2, "hole_barrier_eV": 0.2, "interface_dipole_eV": 0.2}, "definitions": {"electron_barrier_eV": "The substrate's conduction edge less the Fermi level.", "hole_barrier_eV": "The Fermi level less the substrate's valence edge.", "work_of_separation_J_per_m2": "The energy to part the interface into two relaxed slabs, with the film still strained.", "shortest_distance_across_A": "The shortest distance between an atom of the substrate and one of the film.", "interface_dipole_eV": "How far joining raises the film's levels against the substrate's, from where a common vacuum level puts them.", "standard_errors": "Rough allowances for tied endings, a field in a slab, charge in r²SCAN's bands or a semimetal's gap on the k-mesh. They aren't statistical, and leave out the method's own error."}, "search": ["the learned potential PET-MAD, with D3's dispersion, relaxed 32 placings of 2 pairs of endings, and has a work of separation of 1.64 J/m² for this one", "ZnO ends, before relaxing and in one cell of its face, in Zn₂O₂, Zn₂O₂ at 1.6 Å", "LiTl ends, before relaxing and in one cell of its face, in Li, Tl at 1.7 Å"], "other_endings": ["in the same DFT with LiTl ending in Tl, Li at 1.7 Å, which ranks 0.66 J/m² behind: electron barrier 0.12 eV, hole barrier 2.40 eV, dipole −0.85 eV and work of separation 0.86 J/m², with a bare work function of 3.89 eV for LiTl and Tl–O nearest across (its joined cell's furthest atom, of Tl, moved 0.87 Å; less sure, for charge in r²SCAN's own bands)"], "bonding": "shortest distance across 1.80 Å (Li–O, the film's atom first); contacts within 1.17 times their covalent radii and 0.7 Å of both atoms' shortest: Li–O 10.3 per nm² at 1.80–2.21 Å, Li–Zn 5.2 per nm² at 2.40–2.66 Å, Tl–Zn 1.7 per nm² at 3.11 Å", "structure": {"cell_A": [[5.202, 5.598, 0.0], [-5.202, 5.598, 0.0], [0.0, 0.0, 48.0]], "symbols": "Zn Zn O O Zn Zn O O Zn Zn O O Zn Zn O O Zn Zn O O Zn Zn O O Zn Zn O O Zn Zn O O Zn Zn O O Zn Zn O O Zn Zn O O Zn Zn O O Zn Zn O O Zn Zn O O Zn Zn O O Zn Zn O O Zn Zn O O Zn Zn O O Zn Zn O O Zn Zn O O Zn Zn O O Zn Zn O O Zn Zn O O Zn Zn O O Zn Zn O O Zn Zn O O Zn Zn O O Zn Zn O O Tl Li Tl Li Tl Li Tl Li Tl Li Tl Li Tl Li Tl Li Tl Li Tl Li Tl Li Tl Li Tl Li Tl Li Tl Li Tl Li Tl Li Tl Li Tl Li Tl Li", "substrate_atoms": 112, "positions_from_the_learned_potential_A": [[-0.14, 0.71, 7.06], [2.47, 4.9, 7.06], [-1.96, 6.58, 6.81], [0.64, 4.63, 6.81], [-0.0, 3.69, 8.38], [-2.6, 7.51, 8.38], [3.23, 3.76, 8.43], [0.63, 1.84, 8.43], [-0.01, 0.92, 10.06], [2.59, 4.68, 10.06], [-1.98, 6.55, 10.03], [0.62, 4.65, 10.03], [0.0, 3.73, 11.65], [-2.6, 7.46, 11.65], [3.23, 3.73, 11.65], [0.63, 1.87, 11.65], [0.0, 0.93, 13.27], [2.6, 4.66, 13.27], [-1.97, 6.53, 13.27], [0.63, 4.66, 13.27], [0.0, 3.73, 14.88], [-2.6, 7.46, 14.88], [3.23, 3.73, 14.88], [0.63, 1.87, 14.88], [0.0, 0.93, 16.5], [2.6, 4.66, 16.5], [-1.97, 6.53, 16.5], [0.63, 4.66, 16.5], [0.0, 3.73, 18.12], [-2.6, 7.46, 18.12], [3.23, 3.73, 18.12], [0.63, 1.87, 18.12], [0.0, 0.93, 19.73], [2.6, 4.66, 19.73], [-1.97, 6.53, 19.73], [0.63, 4.66, 19.73], [0.0, 3.73, 21.35], [-2.6, 7.46, 21.35], [3.23, 3.73, 21.35], [0.63, 1.87, 21.35], [-0.01, 0.93, 22.94], [2.6, 4.66, 22.93], [-1.99, 6.53, 22.98], [0.62, 4.67, 22.98], [-0.03, 3.69, 24.52], [-2.65, 7.48, 24.53], [3.21, 3.74, 24.58], [0.58, 1.83, 24.6], [-0.09, 0.97, 26.24], [2.47, 4.75, 26.06], [-2.06, 6.5, 26.18], [0.5, 4.64, 26.18], [-0.07, 3.79, 27.85], [-2.68, 7.62, 27.62], [3.07, 3.85, 27.68], [0.61, 1.92, 27.8], [-0.14, 6.31, 7.06], [-2.74, 4.9, 7.06], [3.24, 6.58, 6.81], [0.64, 10.23, 6.81], [-0.0, 9.29, 8.38], [2.6, 7.51, 8.38], [-1.97, 3.76, 8.43], [0.63, 7.44, 8.43], [-0.01, 6.51, 10.06], [-2.61, 4.68, 10.06], [3.22, 6.55, 10.03], [0.62, 10.25, 10.03], [0.0, 9.33, 11.65], [2.6, 7.46, 11.65], [-1.97, 3.73, 11.65], [0.63, 7.46, 11.65], [0.0, 6.53, 13.27], [-2.6, 4.66, 13.27], [3.23, 6.53, 13.27], [0.63, 10.26, 13.27], [0.0, 9.33, 14.88], [2.6, 7.46, 14.88], [-1.97, 3.73, 14.88], [0.63, 7.46, 14.88], [0.0, 6.53, 16.5], [-2.6, 4.66, 16.5], [3.23, 6.53, 16.5], [0.63, 10.26, 16.5], [0.0, 9.33, 18.12], [2.6, 7.46, 18.12], [-1.97, 3.73, 18.12], [0.63, 7.46, 18.12], [0.0, 6.53, 19.73], [-2.6, 4.66, 19.73], [3.23, 6.53, 19.73], [0.63, 10.26, 19.73], [0.0, 9.33, 21.35], [2.6, 7.46, 21.35], [-1.97, 3.73, 21.35], [0.63, 7.46, 21.35], [-0.01, 6.54, 22.93], [-2.63, 4.68, 22.9], [3.21, 6.52, 22.97], [0.6, 10.26, 23.01], [-0.01, 9.37, 24.64], [2.55, 7.45, 24.54], [-2.0, 3.7, 24.5], [0.59, 7.5, 24.56], [-0.08, 6.51, 26.09], [-2.58, 4.6, 26.06], [3.14, 6.59, 26.24], [0.62, 10.3, 26.4], [-0.26, 9.19, 27.77], [2.41, 7.5, 27.82], [-2.11, 3.76, 27.81], [0.46, 7.42, 27.73], [-2.7, 5.24, 41.19], [1.45, 1.88, 39.31], [-2.71, 5.24, 37.73], [1.45, 1.89, 36.01], [-2.71, 5.25, 34.28], [1.3, 2.05, 32.56], [-2.74, 5.6, 30.95], [0.91, 2.02, 29.59], [0.42, 4.12, 41.19], [-0.63, 6.36, 39.31], [0.41, 4.12, 37.73], [-0.63, 6.37, 36.01], [0.41, 4.13, 34.28], [-0.58, 6.38, 32.66], [0.4, 4.42, 30.8], [-0.42, 6.48, 29.03], [1.46, 7.47, 41.19], [0.41, 9.72, 39.31], [1.45, 7.48, 37.73], [0.41, 9.72, 36.01], [1.45, 7.49, 34.28], [0.5, 9.64, 32.57], [1.53, 7.38, 30.86], [-3.47, 5.12, 28.25], [-0.62, 0.76, 41.19], [-1.67, 3.0, 39.31], [-0.63, 0.76, 37.73], [-1.67, 3.01, 36.01], [-0.63, 0.77, 34.28], [-1.63, 3.08, 32.51], [4.43, 5.96, 30.77], [-1.87, 3.43, 29.62], [-1.66, 8.59, 41.19], [2.5, 5.24, 39.31], [-1.67, 8.6, 37.73], [2.49, 5.25, 36.01], [-1.67, 8.6, 34.28], [2.46, 5.14, 32.66], [-1.61, 8.52, 30.87], [2.49, 4.89, 29.02]], "relaxed_positions_A": [[-0.14, 0.71, 7.06], [2.47, 4.9, 7.06], [-1.96, 6.58, 6.81], [0.64, 4.63, 6.81], [-0.0, 3.69, 8.38], [-2.6, 7.51, 8.38], [3.23, 3.76, 8.43], [0.63, 1.84, 8.43], [-0.01, 0.92, 10.06], [2.59, 4.68, 10.06], [-1.98, 6.55, 10.03], [0.62, 4.65, 10.03], [0.0, 3.73, 11.65], [-2.6, 7.46, 11.65], [3.23, 3.73, 11.65], [0.63, 1.87, 11.65], [0.0, 0.93, 13.27], [2.6, 4.66, 13.27], [-1.97, 6.53, 13.27], [0.63, 4.66, 13.27], [0.0, 3.73, 14.88], [-2.6, 7.46, 14.88], [3.23, 3.73, 14.88], [0.63, 1.87, 14.88], [0.0, 0.93, 16.5], [2.6, 4.66, 16.5], [-1.97, 6.53, 16.5], [0.63, 4.66, 16.5], [0.0, 3.73, 18.12], [-2.6, 7.46, 18.12], [3.23, 3.73, 18.12], [0.63, 1.87, 18.12], [0.0, 0.93, 19.73], [2.6, 4.66, 19.73], [-1.97, 6.53, 19.73], [0.63, 4.66, 19.73], [0.0, 3.73, 21.35], [-2.6, 7.46, 21.35], [3.23, 3.73, 21.35], [0.63, 1.87, 21.35], [-0.02, 0.94, 22.95], [2.6, 4.66, 22.95], [-1.99, 6.55, 22.98], [0.62, 4.68, 22.96], [-0.01, 3.69, 24.53], [-2.63, 7.49, 24.6], [3.22, 3.76, 24.58], [0.6, 1.84, 24.57], [-0.07, 1.0, 26.24], [2.47, 4.75, 26.11], [-2.05, 6.54, 26.24], [0.51, 4.64, 26.18], [-0.04, 3.81, 27.9], [-2.61, 7.58, 27.87], [3.12, 3.86, 27.7], [0.63, 1.92, 27.78], [-0.14, 6.31, 7.06], [-2.74, 4.9, 7.06], [3.24, 6.58, 6.81], [0.64, 10.23, 6.81], [-0.0, 9.29, 8.38], [2.6, 7.51, 8.38], [-1.97, 3.76, 8.43], [0.63, 7.44, 8.43], [-0.01, 6.51, 10.06], [-2.61, 4.68, 10.06], [3.22, 6.55, 10.03], [0.62, 10.25, 10.03], [0.0, 9.33, 11.65], [2.6, 7.46, 11.65], [-1.97, 3.73, 11.65], [0.63, 7.46, 11.65], [0.0, 6.53, 13.27], [-2.6, 4.66, 13.27], [3.23, 6.53, 13.27], [0.63, 10.26, 13.27], [0.0, 9.33, 14.88], [2.6, 7.46, 14.88], [-1.97, 3.73, 14.88], [0.63, 7.46, 14.88], [0.0, 6.53, 16.5], [-2.6, 4.66, 16.5], [3.23, 6.53, 16.5], [0.63, 10.26, 16.5], [0.0, 9.33, 18.12], [2.6, 7.46, 18.12], [-1.97, 3.73, 18.12], [0.63, 7.46, 18.12], [0.0, 6.53, 19.73], [-2.6, 4.66, 19.73], [3.23, 6.53, 19.73], [0.63, 10.26, 19.73], [0.0, 9.33, 21.35], [2.6, 7.46, 21.35], [-1.97, 3.73, 21.35], [0.63, 7.46, 21.35], [-0.02, 6.54, 22.95], [-2.62, 4.7, 22.91], [3.21, 6.53, 22.96], [0.61, 10.27, 22.97], [-0.0, 9.39, 24.6], [2.56, 7.46, 24.56], [-1.99, 3.71, 24.48], [0.59, 7.51, 24.55], [-0.07, 6.5, 26.1], [-2.51, 4.62, 26.07], [3.16, 6.59, 26.22], [0.67, 10.33, 26.31], [-0.25, 9.12, 27.5], [2.49, 7.46, 27.88], [-2.12, 3.78, 27.81], [0.53, 7.43, 27.7], [-2.71, 5.16, 41.71], [1.45, 1.81, 39.83], [-2.72, 5.17, 38.25], [1.45, 1.81, 36.53], [-2.71, 5.17, 34.81], [1.34, 1.98, 32.94], [-2.77, 5.62, 31.09], [0.67, 1.92, 29.58], [0.41, 4.04, 41.71], [-0.63, 6.29, 39.83], [0.4, 4.05, 38.25], [-0.63, 6.29, 36.53], [0.41, 4.05, 34.81], [-0.57, 6.31, 32.94], [0.37, 4.38, 30.93], [-0.28, 6.46, 29.03], [1.45, 7.4, 41.71], [0.41, 9.65, 39.83], [1.44, 7.41, 38.25], [0.41, 9.65, 36.53], [1.45, 7.41, 34.81], [0.53, 9.47, 32.93], [1.74, 7.27, 30.96], [-3.48, 5.15, 28.2], [-0.63, 0.68, 41.71], [-1.67, 2.93, 39.83], [-0.64, 0.69, 38.25], [-1.67, 2.93, 36.53], [-0.63, 0.69, 34.81], [-1.61, 3.05, 32.81], [4.45, 5.86, 31.15], [-1.89, 3.52, 29.62], [-1.67, 8.52, 41.71], [2.49, 5.17, 39.83], [-1.68, 8.53, 38.25], [2.49, 5.17, 36.53], [-1.67, 8.53, 34.81], [2.39, 5.09, 33.01], [-1.64, 8.4, 30.92], [2.54, 4.89, 29.07]], "largest_force_eV_per_A": 0.019}, "notes_on_the_results": {"warnings": ["The Fermi level has reached r²SCAN's own conduction band, whose carriers hold it back, so the barriers are less sure. The edges are read just behind the relaxed atoms.", "A negative barrier's size isn't reliable, since the edges were corrected after the charge had settled, and the k-mesh misses the band's extremum. It means that there is little or no barrier, and that the other is about the gap.", "The joined cell has rearranged, moving an atom of Li in LiTl by 2.2 Å, and another search could end elsewhere.", "In the joined cell, through much of the slab of LiTl, some distances between neighbours have changed by about 0.3 Å beyond any strain, so it may no longer have the structure that is named."]}, "run_times": ["structure search with the learned potential PET-MAD and D3 (152 atoms): 414 s on 16 vCPUs (AMD EPYC).", "r²SCAN+rVV10 potentials and edges of a bulk crystal in our DFT code (4 atoms): 4 s on 16 vCPUs (AMD EPYC).", "HSE06 band edges of a bulk crystal in our DFT code (4 atoms): 13 s on 16 vCPUs (Intel Xeon).", "r²SCAN+rVV10 relaxation of a slab in our DFT code, 5 runs (40 to 152 atoms): 43 to 229 s each on 16 vCPUs (AMD EPYC, Intel Xeon).", "r²SCAN+rVV10 single point of a slab in our DFT code, 5 runs (40 to 152 atoms): 21 to 300 s each on 16 vCPUs (AMD EPYC, Intel Xeon)."]}